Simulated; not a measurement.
{"series": "incorporation of an adatom, as the face changes (dopant: Sc; its sublattice: cation sites; crystal: InN; cover: none)", "what_changes": "the face", "about": "These values are gathered from the members' own records, and the series may have further members that aren't given here. A pair of members is compared in the methods that have both. The methods disagree on it if two put it in opposite orders, each by more than any stated margin, and it's otherwise too close to tell if one is within that margin. Signs are counted likewise. A percentage is null where the mean size is within the margin. Agreement between methods doesn't show that they're right.", "quantities": [{"quantity": "the incorporation energy, in eV", "methods_and_checks": ["Plane-wave PAW DFT on slabs in the DFT code, with no zero-point terms. A learned potential proposed the structures, r²SCAN+rVV10 converged them, and any other method is a single point on those. This sort of energy hasn't been checked against measurements. RPBE has no dispersion term, so can put a state that dispersion binds, as it does a large adsorbed molecule, far too high. The methods' agreement is therefore also counted without it."], "members": [{"member": "(10-10)", "note": "The program warned of one of its states in HSE06-D3(BJ).", "r²SCAN+rVV10": -1.7, "HSE06-D3(BJ)": -1.83, "rev-vdW-DF2": -1.71, "RPBE": -1.77}, {"member": "(11-20)", "r²SCAN+rVV10": -3.57, "HSE06-D3(BJ)": -3.63, "rev-vdW-DF2": -3.42, "RPBE": -3.37}], "agreement": {"margin": 0.03, "all methods but RPBE": {"on_each_member's_sign": {"agree": 2, "disagree": 0}, "on_each_pair's_order": {"agree": 1, "disagree": 0}}, "all methods": {"on_each_member's_sign": {"agree": 2, "disagree": 0}, "on_each_pair's_order": {"agree": 1, "disagree": 0}}, "HSE06-D3(BJ) against r²SCAN+rVV10": {"on_each_member's_sign": {"agree": 2, "disagree": 0}, "on_each_pair's_order": {"agree": 1, "disagree": 0}, "mean_difference": -0.095, "mean_absolute_difference_as_percent_of_the_mean_size": 3.6, "mean_absolute_difference_in_changes_between_members_as_percent_of_their_mean_size": 3.7}, "rev-vdW-DF2 against r²SCAN+rVV10": {"on_each_member's_sign": {"agree": 2, "disagree": 0}, "on_each_pair's_order": {"agree": 1, "disagree": 0}, "mean_difference": 0.07, "mean_absolute_difference_as_percent_of_the_mean_size": 3.0, "mean_absolute_difference_in_changes_between_members_as_percent_of_their_mean_size": 8.6}, "RPBE against r²SCAN+rVV10": {"on_each_member's_sign": {"agree": 2, "disagree": 0}, "on_each_pair's_order": {"agree": 1, "disagree": 0}, "mean_difference": 0.065, "mean_absolute_difference_as_percent_of_the_mean_size": 5.1, "mean_absolute_difference_in_changes_between_members_as_percent_of_their_mean_size": 14.4}}}]}